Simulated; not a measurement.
{"material": "Fm-3m GeTe(110) on Pmc2₁ AlInN₂(100) [wurtzite (11-20)]", "family": "junctions of semiconductors and insulators", "design": {"substrate": "AlInN2", "film": "GeTe Fm-3m", "fit": 1}, "method": "One abrupt interface between two stoichiometric slabs in vacuum, at 0 K, with the film strained to the substrate. Indices are on the axes of each space group's standard setting. Each crystal was relaxed beforehand in r²SCAN+rVV10 in VASP. The learned potential PET-MAD ranked its faces and endings, and with D3 chose the arrangement, and but for magnetic metals and some other magnets set the film's thinning and inner displacements and each slab's far face, which DFT holds as they are. r²SCAN+rVV10 in our DFT code (PAW, 480 eV, dipole correction) relaxed up to 6 Å on each side of the interface, and the same atoms of each slab alone, for up to three pairs of endings. The values are those of the pair with the highest work of separation less the cost of its two cuts, which is the potential's less what the bare slabs gain in DFT. Band edges are those of the unstrained bulk crystals in HSE06, plus any spin–orbit shift from r²SCAN in VASP, lined up by the atoms' potentials in each slab's middle, and followed to the interface along any field there.", "check_against_measurements": {"summary": "The valence offsets were compared with published measurements on 103 pairs, whatever face was measured, and the conduction offsets on 40, many of them derived from measured gaps. They were 0.91 and 0.93 eV off (root mean square). Half of the valence offsets were within 0.38 eV, but 19 missed by over 1 eV, and the worst by 3.9 eV. Sorted afterwards, those with a face that is said to be made neutral by a partly filled plane, or with a warning of a field, did no better than predicting no change, and those with a gap of over 6 eV were about 1.2 eV off. The work and the dipole are unchecked. About a fifth of the library was added after this comparison: most of its magnets, ordered alloys and semimetals, every crystal of over 24 atoms, and those with Pr, Nd or a noble gas.", "properties": {"valence offset": {"bar": "missed, with a mean error in a change of 0.92 eV, against a bar of 0.35 and 1.76 for predicting no change", "least_change_taken_as_resolved": "0.95 eV"}, "conduction offset": {"bar": "missed, with a mean error in a change of 0.70 eV, against a bar of 0.35 and 1.42 for predicting no change", "least_change_taken_as_resolved": "0.95 eV"}}}, "known_limit": "Our DFT code often warns that a k-mesh, which is shifted off Γ, lacks the crystal's symmetry. For 107 bulk crystals with that warning, the HSE06 gaps were within 0.1 eV of VASP's. Its effect on the slabs is untested.", "warnings": ["Spin–orbit coupling may close or invert GeTe's gap, which these edges don't allow for, so they may be out by a few tenths of an eV.", "Under this face, AlInN₂'s ordered cell has planes with unlike shares of In and Al, where a random alloy's are alike. So its bare levels and the values belong to this ordering and ending, and needn't be the alloy's.", "AlInN₂ is a small ordered cell, which stands for a crystal whose mixed atoms are usually disordered. Its gap and band edges may differ from a random one's by a few tenths of an eV.", "Nothing tests how far the two crystals would react in time, or whether this interface could be grown. Other faces, endings or oxygen contents can give very different values."], "caution": "Some of these results are doubtful; see the notes after them.", "substrate": {"formula": "AlInN2", "space_group": "Pmc2_1", "lattice_lengths_A": [3.288, 5.762, 5.368], "face": "(100)", "cells_in_the_ending": 1, "outer_planes_before_relaxing": "In₂N₂, Al₂N₂ at 1.6 Å", "on_the_relaxed_bare_face": "each element's outermost atom lies at a depth of 0.0 Å for N, 0.0 Å for In and 1.6 Å for Al", "hse06_gap_eV": 2.51, "r2scan_rvv10_gap_without_spin_orbit_coupling_eV": 1.75, "spin_orbit_coupling_included": true, "bare_ionisation_energy_eV": 5.72, "bare_electron_affinity_eV": 3.2}, "film": {"formula": "GeTe", "space_group": "Fm-3m", "lattice_lengths_A": [5.945, 5.945, 5.945], "face": "(110)", "cells_in_the_ending": 1, "outer_planes_before_relaxing": "GeTe, GeTe at 2.1 Å", "on_the_relaxed_bare_face": "each element's outermost atom lies at a depth of 0.0 Å for Te and 0.3 Å for Ge", "note": "The lattice lengths are the unstrained crystal's, and the bare levels the strained film's.", "hse06_gap_eV": 0.28, "r2scan_rvv10_gap_without_spin_orbit_coupling_eV": 0.12, "spin_orbit_coupling_included": true, "bare_ionisation_energy_eV": 4.45, "bare_electron_affinity_eV": 4.17}, "fit": "4 cells of GeTe(110) on 3 of AlInN₂(100), with [001] along [010], in 92.8 Å² and 232 atoms; the film is strained by −3.1% and −4.2% in the plane and +2.6% along its normal", "values": {"valence_offset_eV": 1.67, "conduction_offset_eV": -0.57, "work_of_separation_J_per_m2": 1.19, "shortest_distance_across_A": 1.84, "interface_dipole_eV": 0.4, "alignment": "straddling (type I), with the lower conduction edge in GeTe and the higher valence edge in GeTe"}, "standard_errors": {}, "definitions": {"valence_offset_eV": "The film's valence edge less the substrate's.", "conduction_offset_eV": "The film's conduction edge less the substrate's.", "work_of_separation_J_per_m2": "The energy to part the interface into two relaxed slabs, with the film still strained.", "shortest_distance_across_A": "The shortest distance between an atom of the substrate and one of the film.", "interface_dipole_eV": "How far joining raises the film's levels against the substrate's, from where a common vacuum level puts them."}, "search": ["the learned potential PET-MAD, with D3's dispersion, relaxed 32 placings of 2 pairs of endings, and has a work of separation of 1.15 J/m² for this one", "AlInN₂ ends, before relaxing and in one cell of its face, in In₂N₂, Al₂N₂ at 1.6 Å", "GeTe ends, before relaxing and in one cell of its face, in GeTe, GeTe at 2.1 Å", "AlInN₂'s indices are on its ordered cell's axes, and its (100) is the (11-20) face of its parent wurtzite"], "other_endings": ["in the same DFT with AlInN₂ ending in Al₂N₂, In₂N₂ at 1.6 Å, which ranks 0.24 J/m² behind: valence offset +2.72 eV, conduction offset +0.49 eV, dipole +0.38 eV and work of separation 0.95 J/m², with a bare ionisation energy of 6.80 eV for AlInN₂ and Ge–N nearest across (its joined cell's furthest atom, of Ge, moved 2.17 Å; less sure, for a field in a slab, charge in r²SCAN's own bands and a rearranged joined cell)"], "bonding": "shortest distance across 1.84 Å (Ge–N, the film's atom first); contacts within 1.17 times their covalent radii and 0.7 Å of both atoms' shortest: Ge–N 3.2 per nm² at 1.84–1.96 Å, Ge–In 1.1 per nm² at 2.76 Å, Te–In 3.2 per nm² at 2.87–2.97 Å", "structure": {"cell_A": [[0.0, 5.762, 0.0], [-16.105, 0.0, 0.0], [0.0, 0.0, 56.0]], "symbols": "Al Al N N In In N N Al Al N N In In N N Al Al N N In In N N Al Al N N In In N N Al Al N N In In N N Al Al N N In In N N Al Al N N In In N N Al Al N N In In N N Al Al N N In In N N Al Al N N In In N N Al Al N N In In N N Al Al N N In In N N Al Al N N In In N N Al Al N N In In N N Al Al N N In In N N Al Al N N In In N N Al Al N N In In N N Al Al N N In In N N Ge Te Ge Te Ge Te Ge Te Ge Te Ge Te Ge Te Ge Te Ge Te Ge Te Ge Te Ge Te Ge Te Ge Te Ge Te Ge Te Ge Te Ge Te Ge Te Ge Te Ge Te Ge Te Ge Te Ge Te Ge Te Ge Te Ge Te Ge Te Ge Te Ge Te Ge Te Ge Te Ge Te Ge Te Ge Te Ge Te Ge Te Ge Te Ge Te Ge Te Ge Te Ge Te Ge Te Ge Te", "substrate_atoms": 144, "positions_from_the_learned_potential_A": [[-7.98, 3.59, 7.16], [-10.66, 2.18, 7.16], [-6.23, 3.67, 6.84], [-8.91, 2.1, 6.84], [-10.76, 4.79, 8.43], [-8.08, 0.98, 8.43], [-8.59, 4.67, 8.55], [-5.9, 1.09, 8.55], [-8.04, 3.79, 10.18], [-10.72, 1.97, 10.19], [-6.15, 3.68, 10.14], [-8.83, 2.08, 10.14], [-10.73, 4.75, 11.8], [-8.05, 1.01, 11.8], [-8.55, 4.67, 11.8], [-5.87, 1.09, 11.8], [-8.04, 3.81, 13.44], [-10.73, 1.96, 13.44], [-6.16, 3.65, 13.44], [-8.85, 2.11, 13.44], [-10.73, 4.75, 15.09], [-8.05, 1.01, 15.09], [-8.55, 4.67, 15.09], [-5.87, 1.09, 15.09], [-8.04, 3.81, 16.73], [-10.73, 1.96, 16.73], [-6.16, 3.65, 16.73], [-8.85, 2.11, 16.73], [-10.73, 4.75, 18.37], [-8.05, 1.01, 18.37], [-8.55, 4.67, 18.37], [-5.87, 1.09, 18.37], [-8.04, 3.81, 20.02], [-10.73, 1.96, 20.02], [-6.16, 3.65, 20.02], [-8.85, 2.11, 20.02], [-10.77, 4.74, 21.7], [-8.04, 0.98, 21.63], [-8.58, 4.66, 21.66], [-5.88, 1.07, 21.6], [-8.07, 3.75, 23.25], [-10.74, 1.88, 23.23], [-6.2, 3.6, 23.31], [-8.87, 2.08, 23.27], [-10.81, 4.61, 25.1], [-8.13, 0.98, 24.9], [-8.65, 4.58, 24.95], [-6.04, 0.94, 24.7], [-2.61, 3.59, 7.16], [-5.29, 2.18, 7.16], [-0.86, 3.67, 6.84], [-3.54, 2.1, 6.84], [-5.39, 4.79, 8.43], [-2.71, 0.98, 8.43], [-3.22, 4.67, 8.55], [-0.54, 1.09, 8.55], [-2.67, 3.79, 10.18], [-5.35, 1.97, 10.19], [-0.78, 3.68, 10.14], [-3.47, 2.08, 10.14], [-5.36, 4.75, 11.8], [-2.68, 1.01, 11.8], [-3.18, 4.67, 11.8], [-0.5, 1.09, 11.8], [-2.67, 3.81, 13.44], [-5.36, 1.96, 13.44], [-0.8, 3.65, 13.44], [-3.48, 2.11, 13.44], [-5.36, 4.75, 15.09], [-2.68, 1.01, 15.09], [-3.18, 4.67, 15.09], [-0.5, 1.09, 15.09], [-2.67, 3.81, 16.73], [-5.36, 1.96, 16.73], [-0.8, 3.65, 16.73], [-3.48, 2.11, 16.73], [-5.36, 4.75, 18.37], [-2.68, 1.01, 18.37], [-3.18, 4.67, 18.37], [-0.5, 1.09, 18.37], [-2.67, 3.81, 20.02], [-5.36, 1.96, 20.02], [-0.8, 3.65, 20.02], [-3.48, 2.11, 20.02], [-5.39, 4.74, 21.68], [-2.69, 0.99, 21.66], [-3.2, 4.65, 21.68], [-0.51, 1.08, 21.61], [-2.7, 3.75, 23.27], [-5.41, 1.89, 23.26], [-0.82, 3.61, 23.38], [-3.53, 2.07, 23.33], [-5.52, 4.72, 24.99], [-2.69, 0.99, 24.97], [-3.35, 4.62, 24.9], [-0.64, 0.89, 24.71], [-13.35, 3.59, 7.16], [-16.03, 2.18, 7.16], [-11.6, 3.67, 6.84], [-14.28, 2.1, 6.84], [-0.03, 4.79, 8.43], [-13.45, 0.98, 8.43], [-13.96, 4.67, 8.55], [-11.27, 1.09, 8.55], [-13.4, 3.79, 10.18], [-16.09, 1.97, 10.19], [-11.52, 3.68, 10.14], [-14.2, 2.08, 10.14], [-16.1, 4.75, 11.8], [-13.42, 1.01, 11.8], [-13.92, 4.67, 11.8], [-11.24, 1.09, 11.8], [-13.41, 3.81, 13.44], [-16.09, 1.96, 13.44], [-11.53, 3.65, 13.44], [-14.22, 2.11, 13.44], [-16.1, 4.75, 15.09], [-13.42, 1.01, 15.09], [-13.92, 4.67, 15.09], [-11.24, 1.09, 15.09], [-13.41, 3.81, 16.73], [-16.09, 1.96, 16.73], [-11.53, 3.65, 16.73], [-14.22, 2.11, 16.73], [-16.1, 4.75, 18.37], [-13.42, 1.01, 18.37], [-13.92, 4.67, 18.37], [-11.24, 1.09, 18.37], [-13.41, 3.81, 20.02], [-16.09, 1.96, 20.02], [-11.53, 3.65, 20.02], [-14.22, 2.11, 20.02], [-0.03, 4.73, 21.7], [-13.44, 0.99, 21.65], [-13.94, 4.65, 21.69], [-11.27, 1.06, 21.58], [-13.4, 3.76, 23.3], [-0.04, 1.89, 23.29], [-11.54, 3.58, 23.33], [-14.25, 2.08, 23.35], [-16.08, 4.71, 25.04], [-13.28, 0.99, 24.88], [-13.91, 4.62, 24.98], [-11.21, 0.87, 24.67], [-12.65, 4.88, 48.78], [-12.65, 1.82, 49.16], [-14.66, 1.92, 47.2], [-14.66, 4.72, 46.9], [-12.65, 4.9, 44.61], [-12.65, 1.87, 44.72], [-14.67, 1.9, 42.62], [-14.67, 4.78, 42.62], [-12.65, 4.78, 40.47], [-12.65, 1.9, 40.47], [-14.67, 1.9, 38.31], [-14.67, 4.78, 38.31], [-12.65, 4.78, 36.16], [-12.65, 1.9, 36.16], [-14.67, 1.9, 34.0], [-14.67, 4.78, 34.0], [-12.54, 4.73, 31.7], [-12.61, 1.92, 31.91], [-14.74, 1.76, 29.7], [-14.62, 4.75, 29.79], [-12.95, 4.33, 26.67], [-12.89, 1.76, 27.63], [-0.57, 4.88, 48.78], [-0.57, 1.82, 49.16], [-2.58, 1.92, 47.2], [-2.59, 4.72, 46.9], [-0.57, 4.9, 44.61], [-0.57, 1.87, 44.72], [-2.59, 1.9, 42.62], [-2.59, 4.78, 42.62], [-0.57, 4.78, 40.47], [-0.57, 1.9, 40.47], [-2.59, 1.9, 38.31], [-2.59, 4.78, 38.31], [-0.57, 4.78, 36.16], [-0.57, 1.9, 36.16], [-2.59, 1.9, 34.0], [-2.59, 4.78, 34.0], [-0.54, 4.73, 31.76], [-0.6, 1.9, 31.98], [-2.63, 1.79, 29.56], [-2.61, 4.76, 29.77], [-0.58, 4.35, 27.7], [-0.55, 1.71, 27.77], [-4.6, 4.88, 48.78], [-4.6, 1.82, 49.16], [-6.61, 1.92, 47.2], [-6.61, 4.72, 46.9], [-4.6, 4.9, 44.61], [-4.6, 1.87, 44.72], [-6.61, 1.9, 42.62], [-6.61, 4.78, 42.62], [-4.6, 4.78, 40.47], [-4.6, 1.9, 40.47], [-6.61, 1.9, 38.31], [-6.61, 4.78, 38.31], [-4.6, 4.78, 36.16], [-4.6, 1.9, 36.16], [-6.61, 1.9, 34.0], [-6.61, 4.78, 34.0], [-4.71, 4.71, 31.74], [-4.63, 1.93, 31.94], [-6.68, 1.79, 29.69], [-6.57, 4.81, 29.64], [-2.83, 3.94, 26.54], [-4.36, 1.88, 27.27], [-8.62, 4.88, 48.78], [-8.62, 1.82, 49.16], [-10.63, 1.92, 47.2], [-10.64, 4.72, 46.9], [-8.63, 4.9, 44.61], [-8.62, 1.87, 44.72], [-10.64, 1.9, 42.62], [-10.64, 4.78, 42.62], [-8.63, 4.78, 40.47], [-8.63, 1.9, 40.47], [-10.64, 1.9, 38.31], [-10.64, 4.78, 38.31], [-8.63, 4.78, 36.16], [-8.63, 1.9, 36.16], [-10.64, 1.9, 34.0], [-10.64, 4.78, 34.0], [-8.64, 4.75, 31.55], [-8.61, 1.94, 31.74], [-10.78, 1.8, 29.7], [-10.65, 4.81, 29.61], [-7.68, 4.12, 26.51], [-8.67, 1.9, 27.54]], "relaxed_positions_A": [[-7.98, 3.59, 7.16], [-10.66, 2.18, 7.16], [-6.23, 3.67, 6.84], [-8.91, 2.1, 6.84], [-10.76, 4.79, 8.43], [-8.08, 0.98, 8.43], [-8.59, 4.67, 8.55], [-5.9, 1.09, 8.55], [-8.04, 3.79, 10.18], [-10.72, 1.97, 10.19], [-6.15, 3.68, 10.14], [-8.83, 2.08, 10.14], [-10.73, 4.75, 11.8], [-8.05, 1.01, 11.8], [-8.55, 4.67, 11.8], [-5.87, 1.09, 11.8], [-8.04, 3.81, 13.44], [-10.73, 1.96, 13.44], [-6.16, 3.65, 13.44], [-8.85, 2.11, 13.44], [-10.73, 4.75, 15.09], [-8.05, 1.01, 15.09], [-8.55, 4.67, 15.09], [-5.87, 1.09, 15.09], [-8.04, 3.81, 16.73], [-10.73, 1.96, 16.73], [-6.16, 3.65, 16.73], [-8.85, 2.11, 16.73], [-10.73, 4.75, 18.37], [-8.05, 1.01, 18.37], [-8.55, 4.67, 18.37], [-5.87, 1.09, 18.37], [-8.04, 3.81, 20.02], [-10.73, 1.96, 20.02], [-6.16, 3.65, 20.02], [-8.85, 2.11, 20.02], [-10.77, 4.73, 21.71], [-8.04, 0.99, 21.64], [-8.57, 4.66, 21.66], [-5.87, 1.06, 21.59], [-8.06, 3.77, 23.26], [-10.74, 1.88, 23.23], [-6.2, 3.59, 23.33], [-8.88, 2.09, 23.28], [-10.78, 4.61, 25.09], [-8.09, 1.01, 24.9], [-8.64, 4.61, 24.92], [-6.02, 0.9, 24.7], [-2.61, 3.59, 7.16], [-5.29, 2.18, 7.16], [-0.86, 3.67, 6.84], [-3.54, 2.1, 6.84], [-5.39, 4.79, 8.43], [-2.71, 0.98, 8.43], [-3.22, 4.67, 8.55], [-0.54, 1.09, 8.55], [-2.67, 3.79, 10.18], [-5.35, 1.97, 10.19], [-0.78, 3.68, 10.14], [-3.47, 2.08, 10.14], [-5.36, 4.75, 11.8], [-2.68, 1.01, 11.8], [-3.18, 4.67, 11.8], [-0.5, 1.09, 11.8], [-2.67, 3.81, 13.44], [-5.36, 1.96, 13.44], [-0.8, 3.65, 13.44], [-3.48, 2.11, 13.44], [-5.36, 4.75, 15.09], [-2.68, 1.01, 15.09], [-3.18, 4.67, 15.09], [-0.5, 1.09, 15.09], [-2.67, 3.81, 16.73], [-5.36, 1.96, 16.73], [-0.8, 3.65, 16.73], [-3.48, 2.11, 16.73], [-5.36, 4.75, 18.37], [-2.68, 1.01, 18.37], [-3.18, 4.67, 18.37], [-0.5, 1.09, 18.37], [-2.67, 3.81, 20.02], [-5.36, 1.96, 20.02], [-0.8, 3.65, 20.02], [-3.48, 2.11, 20.02], [-5.39, 4.73, 21.71], [-2.69, 0.99, 21.66], [-3.2, 4.64, 21.68], [-0.51, 1.07, 21.61], [-2.71, 3.74, 23.27], [-5.41, 1.88, 23.27], [-0.83, 3.6, 23.39], [-3.53, 2.05, 23.34], [-5.56, 4.65, 25.09], [-2.73, 0.96, 24.98], [-3.36, 4.6, 24.89], [-0.67, 0.88, 24.71], [-13.35, 3.59, 7.16], [-16.03, 2.18, 7.16], [-11.6, 3.67, 6.84], [-14.28, 2.1, 6.84], [-0.03, 4.79, 8.43], [-13.45, 0.98, 8.43], [-13.96, 4.67, 8.55], [-11.27, 1.09, 8.55], [-13.4, 3.79, 10.18], [-16.09, 1.97, 10.19], [-11.52, 3.68, 10.14], [-14.2, 2.08, 10.14], [-16.1, 4.75, 11.8], [-13.42, 1.01, 11.8], [-13.92, 4.67, 11.8], [-11.24, 1.09, 11.8], [-13.41, 3.81, 13.44], [-16.09, 1.96, 13.44], [-11.53, 3.65, 13.44], [-14.22, 2.11, 13.44], [-16.1, 4.75, 15.09], [-13.42, 1.01, 15.09], [-13.92, 4.67, 15.09], [-11.24, 1.09, 15.09], [-13.41, 3.81, 16.73], [-16.09, 1.96, 16.73], [-11.53, 3.65, 16.73], [-14.22, 2.11, 16.73], [-16.1, 4.75, 18.37], [-13.42, 1.01, 18.37], [-13.92, 4.67, 18.37], [-11.24, 1.09, 18.37], [-13.41, 3.81, 20.02], [-16.09, 1.96, 20.02], [-11.53, 3.65, 20.02], [-14.22, 2.11, 20.02], [-0.04, 4.73, 21.72], [-13.43, 1.0, 21.66], [-13.95, 4.65, 21.69], [-11.27, 1.06, 21.58], [-13.41, 3.75, 23.3], [-0.05, 1.88, 23.3], [-11.55, 3.57, 23.33], [-14.26, 2.07, 23.36], [-16.1, 4.7, 25.06], [-13.29, 0.99, 24.88], [-13.95, 4.62, 24.96], [-11.22, 0.86, 24.67], [-12.65, 4.89, 48.86], [-12.65, 1.83, 49.24], [-14.66, 1.92, 47.28], [-14.66, 4.72, 46.98], [-12.65, 4.9, 44.69], [-12.65, 1.87, 44.8], [-14.66, 1.91, 42.7], [-14.66, 4.79, 42.7], [-12.65, 4.79, 40.55], [-12.65, 1.91, 40.55], [-14.66, 1.91, 38.39], [-14.66, 4.79, 38.39], [-12.65, 4.79, 36.24], [-12.65, 1.91, 36.24], [-14.66, 1.91, 34.08], [-14.66, 4.79, 34.08], [-12.55, 4.74, 31.77], [-12.64, 1.92, 31.99], [-14.75, 1.75, 29.73], [-14.65, 4.74, 29.87], [-12.95, 4.27, 26.6], [-12.92, 1.72, 27.66], [-0.57, 4.89, 48.86], [-0.57, 1.83, 49.24], [-2.58, 1.92, 47.28], [-2.58, 4.72, 46.98], [-0.57, 4.9, 44.69], [-0.57, 1.87, 44.8], [-2.59, 1.91, 42.7], [-2.59, 4.79, 42.7], [-0.57, 4.79, 40.55], [-0.57, 1.91, 40.55], [-2.59, 1.91, 38.39], [-2.59, 4.79, 38.39], [-0.57, 4.79, 36.24], [-0.57, 1.91, 36.24], [-2.59, 1.91, 34.08], [-2.59, 4.79, 34.08], [-0.56, 4.75, 31.84], [-0.59, 1.92, 32.07], [-2.68, 1.73, 29.55], [-2.63, 4.72, 29.89], [-0.61, 4.36, 27.72], [-0.58, 1.72, 27.81], [-4.59, 4.89, 48.86], [-4.59, 1.83, 49.24], [-6.6, 1.92, 47.28], [-6.61, 4.72, 46.98], [-4.6, 4.9, 44.69], [-4.6, 1.87, 44.8], [-6.61, 1.91, 42.7], [-6.61, 4.79, 42.7], [-4.6, 4.79, 40.55], [-4.6, 1.91, 40.55], [-6.61, 1.91, 38.39], [-6.61, 4.79, 38.39], [-4.6, 4.79, 36.24], [-4.6, 1.91, 36.24], [-6.61, 1.91, 34.08], [-6.61, 4.79, 34.08], [-4.69, 4.72, 31.84], [-4.6, 1.92, 32.03], [-6.71, 1.85, 29.67], [-6.55, 4.75, 29.76], [-2.88, 3.93, 26.54], [-4.39, 1.78, 27.3], [-8.62, 4.89, 48.86], [-8.62, 1.83, 49.24], [-10.63, 1.92, 47.28], [-10.64, 4.72, 46.98], [-8.62, 4.9, 44.69], [-8.62, 1.87, 44.8], [-10.64, 1.91, 42.7], [-10.64, 4.79, 42.7], [-8.62, 4.79, 40.55], [-8.62, 1.91, 40.55], [-10.64, 1.91, 38.39], [-10.64, 4.79, 38.39], [-8.62, 4.79, 36.24], [-8.62, 1.91, 36.24], [-10.64, 1.91, 34.08], [-10.64, 4.79, 34.08], [-8.63, 4.76, 31.64], [-8.6, 1.89, 31.86], [-10.74, 1.89, 29.69], [-10.65, 4.77, 29.7], [-7.79, 4.29, 26.6], [-8.66, 1.84, 27.59]], "largest_force_eV_per_A": 0.045}, "notes_on_the_results": {"warnings": ["The joined cell has next to no gap in r²SCAN, so the offsets depend on how the states there are filled.", "The joined cell has rearranged, moving an atom of Ge in GeTe by 2.2 Å, and another search could end elsewhere."]}, "run_times": ["structure search with the learned potential PET-MAD and D3 (232 atoms): 744 s on 16 vCPUs (AMD EPYC).", "r²SCAN+rVV10 potentials and edges of a bulk crystal in our DFT code, 2 runs (2 to 8 atoms): 3 to 5 s each on 16 vCPUs (AMD EPYC).", "HSE06 band edges of a bulk crystal in our DFT code, 2 runs (2 to 8 atoms): 5 to 9 s each on 16 vCPUs (AMD EPYC).", "r²SCAN+rVV10 relaxation of a slab in our DFT code, 5 runs (88 to 232 atoms): 123 to 2,773 s each on 16 vCPUs (AMD EPYC, Intel Xeon).", "r²SCAN+rVV10 single point of a slab in our DFT code, 5 runs (88 to 232 atoms): 45 to 793 s each on 16 vCPUs (AMD EPYC, Intel Xeon)."]}